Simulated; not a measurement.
{"material": "R-3m TlBiS₂(01-12) on P4/nmm ThOSe(001)", "family": "junctions of semiconductors and insulators", "design": {"substrate": "ThOSe", "film": "TlBiS2", "fit": 1}, "method": "One abrupt interface between two stoichiometric slabs in vacuum, at 0 K, with the film strained to the substrate. Indices are on the axes of each space group's standard setting. Each crystal was relaxed beforehand in r²SCAN+rVV10 in VASP. The learned potential PET-MAD ranked its faces and endings, and with D3 chose the arrangement, and but for magnetic metals and some other magnets set the film's thinning and inner displacements and each slab's far face, which DFT holds as they are. r²SCAN+rVV10 in our DFT code (PAW, 480 eV, dipole correction) relaxed up to 6 Å on each side of the interface, and the same atoms of each slab alone, for up to three pairs of endings. The values are those of the pair with the highest work of separation less the cost of its two cuts, which is the potential's less what the bare slabs gain in DFT. Band edges are those of the unstrained bulk crystals in HSE06, plus any spin–orbit shift, lined up by the atoms' potentials in each slab's middle, and followed to the interface along any field there. The spin–orbit shifts of TlBiS₂ are HSE06's own, on that build. They're how far the whole zone's edges move, against the mean potential, when the coupling is turned on. The spin–orbit shifts of ThOSe are from r²SCAN in VASP. For ThOSe, VASP's first run ended with a residual of over 0.02 in its density, so the shifts are a second's, which left the kinetic energy's density unmixed.", "check_against_measurements": {"summary": "The valence offsets were compared with published measurements on 103 pairs, whatever face was measured, and the conduction offsets on 40, many of them derived from measured gaps. They were 0.91 and 0.93 eV off (root mean square). Half of the valence offsets were within 0.38 eV, but 19 missed by over 1 eV, and the worst by 3.9 eV. Sorted afterwards, those with a face that is said to be made neutral by a partly filled plane, or with a warning of a field, did no better than predicting no change, and those with a gap of over 6 eV were about 1.2 eV off. The work and the dipole are unchecked. About a fifth of the library was added after this comparison: most of its magnets, ordered alloys and semimetals, every crystal of over 24 atoms, and those with Pr, Nd or a noble gas.", "properties": {"valence offset": {"bar": "missed, with a mean error in a change of 0.92 eV, against a bar of 0.35 and 1.76 for predicting no change", "least_change_taken_as_resolved": "0.95 eV"}, "conduction offset": {"bar": "missed, with a mean error in a change of 0.70 eV, against a bar of 0.35 and 1.42 for predicting no change", "least_change_taken_as_resolved": "0.95 eV"}}}, "known_limit": "Our DFT code often warns that a k-mesh, which is shifted off Γ, lacks the crystal's symmetry. For 107 bulk crystals with that warning, the HSE06 gaps were within 0.1 eV of VASP's. Its effect on the slabs is untested.", "warnings": ["Nothing tests how far the two crystals would react in time, or whether this interface could be grown. Other faces, endings or oxygen contents can give very different values."], "caution": "Some of these results are doubtful; see the notes after them.", "substrate": {"formula": "ThOSe", "space_group": "P4/nmm", "lattice_lengths_A": [4.03, 4.03, 7.042], "face": "(001)", "cells_in_the_ending": 1, "outer_planes_before_relaxing": "Se, Th at 1.2 Å, O₂ at 2.5 Å", "on_the_relaxed_bare_face": "each element's outermost atom lies at a depth of 0.0 Å for Se, 1.3 Å for Th and 2.6 Å for O", "hse06_gap_eV": 1.32, "r2scan_rvv10_gap_without_spin_orbit_coupling_eV": 1.17, "spin_orbit_coupling_included": true, "bare_ionisation_energy_eV": 6.31, "bare_electron_affinity_eV": 4.99}, "film": {"formula": "TlBiS2", "space_group": "R-3m", "lattice_lengths_A": [4.101, 4.101, 22.053], "face": "(01-12)", "cells_in_the_ending": 1, "outer_planes_before_relaxing": "S, TlBi at 1.6 Å (the cut goes through a plane of S₂, and leaves it partly filled, with S)", "on_the_relaxed_bare_face": "each element's outermost atom lies at a depth of 0.0 Å for S, 1.3 Å for Tl and 1.4 Å for Bi", "note": "The lattice lengths are the unstrained crystal's, and the bare levels the strained film's.", "hse06_gap_eV": 0.23, "r2scan_rvv10_gap_without_spin_orbit_coupling_eV": 0.58, "spin_orbit_coupling_included": true, "bare_ionisation_energy_eV": 5.26, "bare_electron_affinity_eV": 5.03}, "fit": "1 cell of TlBiS₂(01-12) on 2 of ThOSe(001), with [2-1-10] along [100], in 32.5 Å² and 76 atoms; the film is strained by +4.4% and −1.7% in the plane and −0.9% along its normal", "values": {"valence_offset_eV": 0.73, "conduction_offset_eV": -0.35, "work_of_separation_J_per_m2": 0.75, "shortest_distance_across_A": 2.91, "interface_dipole_eV": -0.31, "alignment": "straddling (type I), with the lower conduction edge in TlBiS₂ and the higher valence edge in TlBiS₂"}, "standard_errors": {}, "definitions": {"valence_offset_eV": "The film's valence edge less the substrate's.", "conduction_offset_eV": "The film's conduction edge less the substrate's.", "work_of_separation_J_per_m2": "The energy to part the interface into two relaxed slabs, with the film still strained.", "shortest_distance_across_A": "The shortest distance between an atom of the substrate and one of the film.", "interface_dipole_eV": "How far joining raises the film's levels against the substrate's, from where a common vacuum level puts them."}, "search": ["the learned potential PET-MAD, with D3's dispersion, relaxed 32 placings, and has a work of separation of 0.73 J/m² for this one", "ThOSe ends, before relaxing and in one cell of its face, in Se, Th at 1.2 Å, O₂ at 2.5 Å", "TlBiS₂ ends, before relaxing and in one cell of its face, in S, TlBi at 1.6 Å (the cut goes through a plane of S₂, and leaves it partly filled, with S)"], "other_endings": [], "bonding": "shortest distance across 2.91 Å (S–Th, the film's atom first); contacts within 1.17 times their covalent radii and 0.7 Å of both atoms' shortest: S–Th 3.1 per nm² at 2.91 Å", "structure": {"cell_A": [[4.03, 0.0, 0.0], [0.0, 8.06, 0.0], [0.0, 0.0, 64.0]], "symbols": "Se Th O O Th Se Se Th O O Th Se Se Th O O Th Se Se Th O O Th Se Se Th O O Th Se Se Th O O Th Se Se Th O O Th Se Se Th O O Th Se S Tl Bi S S Tl Bi S S Tl Bi S S Tl Bi S S Tl Bi S S Tl Bi S S Tl Bi S", "substrate_atoms": 48, "positions_from_the_learned_potential_A": [[2.01, 0.0, 6.52], [4.03, 2.01, 7.8], [0.0, 8.06, 9.1], [2.02, 2.02, 9.1], [2.02, 0.0, 10.42], [0.0, 2.02, 11.63], [2.02, 0.0, 13.57], [0.0, 2.02, 14.79], [0.0, 0.0, 16.12], [2.02, 2.02, 16.12], [2.02, 0.0, 17.45], [0.0, 2.02, 18.67], [2.02, 0.0, 20.61], [0.0, 2.02, 21.84], [0.0, 0.0, 23.16], [2.02, 2.02, 23.16], [2.02, 0.0, 24.49], [0.0, 2.02, 25.71], [2.02, 0.0, 27.65], [4.03, 2.04, 28.87], [0.0, 0.0, 30.12], [2.02, 2.04, 30.19], [2.02, 0.0, 31.4], [4.03, 1.86, 32.76], [2.01, 4.03, 6.52], [4.03, 6.04, 7.8], [0.0, 4.03, 9.1], [2.02, 6.05, 9.1], [2.02, 4.03, 10.42], [0.0, 6.05, 11.63], [2.02, 4.03, 13.57], [0.0, 6.05, 14.79], [0.0, 4.03, 16.12], [2.02, 6.05, 16.12], [2.02, 4.03, 17.45], [0.0, 6.05, 18.67], [2.02, 4.03, 20.61], [0.0, 6.05, 21.84], [0.0, 4.03, 23.16], [2.02, 6.05, 23.16], [2.02, 4.03, 24.49], [0.0, 6.05, 25.71], [2.02, 4.03, 27.65], [4.03, 6.02, 28.87], [0.0, 4.03, 30.26], [2.02, 6.02, 30.19], [2.02, 4.03, 31.59], [4.03, 6.18, 32.74], [2.02, 0.35, 57.48], [2.02, 5.87, 56.2], [0.0, 1.37, 56.03], [2.01, 2.62, 54.25], [4.03, 7.38, 54.37], [0.0, 4.39, 52.71], [2.01, 0.51, 52.6], [4.03, 1.53, 50.98], [2.01, 6.2, 50.88], [2.01, 3.3, 49.26], [4.03, 7.33, 49.26], [2.01, 0.4, 47.63], [4.03, 5.06, 47.53], [4.03, 2.17, 45.91], [2.01, 6.19, 45.91], [4.03, 7.32, 44.28], [2.01, 3.92, 44.18], [2.01, 1.03, 42.56], [4.03, 5.06, 42.56], [2.01, 6.19, 40.93], [4.03, 2.79, 40.83], [4.03, 7.98, 39.16], [2.01, 3.87, 39.21], [4.02, 4.99, 37.49], [2.01, 1.7, 37.55], [2.0, 6.77, 35.62], [4.02, 2.89, 35.84], [2.01, 4.12, 34.52]], "relaxed_positions_A": [[2.01, 0.0, 6.52], [4.03, 2.01, 7.8], [0.0, 8.06, 9.1], [2.02, 2.02, 9.1], [2.02, 0.0, 10.42], [0.0, 2.02, 11.63], [2.02, 0.0, 13.57], [0.0, 2.02, 14.79], [0.0, 0.0, 16.12], [2.02, 2.02, 16.12], [2.02, 0.0, 17.45], [0.0, 2.02, 18.67], [2.02, 0.0, 20.61], [0.0, 2.02, 21.84], [0.0, 0.0, 23.16], [2.02, 2.02, 23.16], [2.02, 0.0, 24.49], [0.0, 2.02, 25.71], [2.02, 0.0, 27.65], [4.03, 2.03, 28.88], [-0.0, 0.0, 30.13], [2.01, 2.03, 30.2], [2.01, -0.0, 31.43], [4.03, 1.87, 32.8], [2.01, 4.03, 6.52], [4.03, 6.04, 7.8], [0.0, 4.03, 9.1], [2.02, 6.05, 9.1], [2.02, 4.03, 10.42], [0.0, 6.05, 11.63], [2.02, 4.03, 13.57], [0.0, 6.05, 14.79], [0.0, 4.03, 16.12], [2.02, 6.05, 16.12], [2.02, 4.03, 17.45], [0.0, 6.05, 18.67], [2.02, 4.03, 20.61], [0.0, 6.05, 21.84], [0.0, 4.03, 23.16], [2.02, 6.05, 23.16], [2.02, 4.03, 24.49], [0.0, 6.05, 25.71], [2.02, 4.03, 27.65], [4.03, 6.03, 28.88], [-0.0, 4.03, 30.27], [2.01, 6.03, 30.2], [2.01, 4.03, 31.6], [4.03, 6.2, 32.8], [2.02, 0.35, 57.4], [2.02, 5.88, 56.12], [0.01, 1.38, 55.95], [2.01, 2.63, 54.17], [4.03, 7.39, 54.29], [0.0, 4.39, 52.63], [2.01, 0.52, 52.52], [4.03, 1.54, 50.9], [2.01, 6.2, 50.8], [2.01, 3.31, 49.18], [4.03, 7.34, 49.18], [2.01, 0.41, 47.55], [4.03, 5.07, 47.45], [4.03, 2.17, 45.83], [2.02, 6.2, 45.83], [4.03, 7.33, 44.2], [2.01, 3.93, 44.1], [2.01, 1.04, 42.48], [4.03, 5.06, 42.48], [2.01, 6.19, 40.85], [4.03, 2.79, 40.75], [4.03, 7.97, 39.09], [2.01, 3.88, 39.15], [4.03, 5.02, 37.42], [2.01, 1.68, 37.52], [2.01, 6.72, 35.6], [4.03, 2.87, 35.81], [2.01, 4.12, 34.51]], "largest_force_eV_per_A": 0.045}, "notes_on_the_results": {"warnings": ["In the slab of TlBiS₂, the elements' potentials have shifted from the bulk's by amounts that differ by 0.28 eV, and their mean places its edges.", "TlBiS₂'s bare levels, and so the dipole, are those of its partly filled plane, and may be far from a real surface's. So may the line-up, where the crystals hardly bond.", "Spin–orbit coupling may close or invert TlBiS₂'s gap, so its edges may be out by a few tenths of an eV.", "The comparison with measurements had no search of the whole zone, and took every spin–orbit shift from r²SCAN, so it doesn't test how the edges of TlBiS₂ are found here."]}, "run_times": ["structure search with the learned potential PET-MAD and D3 (76 atoms): 125 s on 16 vCPUs (AMD EPYC).", "r²SCAN+rVV10 potentials and edges of a bulk crystal in our DFT code, 2 runs (4 to 6 atoms): 6 to 7 s each on 16 vCPUs (AMD EPYC, Intel Xeon).", "HSE06 band edges of a bulk crystal in our DFT code, 2 runs (4 to 6 atoms): 9 s each on 16 vCPUs (AMD EPYC, Intel Xeon).", "r²SCAN+rVV10 relaxation of a slab in our DFT code, 3 runs (28 to 76 atoms): 46 to 185 s each on 16 vCPUs (Intel Xeon).", "r²SCAN+rVV10 single point of a slab in our DFT code, 3 runs (28 to 76 atoms): 52 to 130 s each on 16 vCPUs (Intel Xeon).", "HSE06 band edges of ThOSe, at listed points and over the zone, in our DFT code (6 atoms): 14 s on 16 vCPUs (AMD EPYC).", "HSE06 band edges of TlBiS₂, at listed points and over the zone, in our DFT code (4 atoms): 13 s on 16 vCPUs (AMD EPYC).", "HSE06 band edges of TlBiS₂ over the zone, without and with spin–orbit coupling, each started from r²SCAN, in our DFT code (4 atoms): 46 s on 16 vCPUs (Intel Xeon)."]}